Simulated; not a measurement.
{"property": "nucleation of a metal on a surface: a small cluster", "metal": "Mo", "atoms": 2, "substrate": "Si₀.₅Ge₀.₅(100)-(2×1), with one H on each dimer atom", "series": ["Mo clusters on Si₀.₅Ge₀.₅(100)-(2×1), with one H on each dimer atom, by the number of atoms", "Clusters of 2 atoms on Si₀.₅Ge₀.₅(100)-(2×1), with one H on each dimer atom, by the metal", "Clusters of 2 Mo atoms, by the substrate"], "slab": "The slab was cut from the bulk crystal, with 7 atomic layers and an H-capped back. The lowest 2 layers and their H are held. Its cell has 80 atoms. The alloy is one random arrangement, with each layer half Ge and every dimer Si–Ge, whereas Ge gathers at a real face.", "method": "Plane-wave PAW DFT, with a dipole correction, a 2×2 k-mesh shifted off Γ and 0.03 eV of Gaussian smearing, from which the energies are extrapolated to none. r²SCAN+rVV10 (cutoff 510 eV) chose the structures. PBEsol (510 eV) and rev-vdW-DF2 (510 eV) relaxed those again wherever they give a value, with no wider search. All are on r²SCAN+rVV10's lattice. HSE06+D3(BJ) (510 eV) gives single points on r²SCAN+rVV10's structures. In the DFT code each final energy had a search for lower electronic states with collinear spins, which doesn't try every magnetic order. There is no spin–orbit, zero-point or thermal term, and no vibrations were calculated. The free atom is in each method's lowest state, which needn't be the real atom's.", "search": "The learned potentials PET-MAD-S v1.6.0 and PET-OMat-S v1.0.0 (with D3) and a third one relaxed 486 random, grown and altered starts, some of them as deep as the lone adatom, and any that split or came within 4.3 Å of its periodic image was dropped. r²SCAN+rVV10 at 450 eV on a 1×1 k-mesh shifted off Γ began to relax 18 of their low structures, and went on with 2, of which 2 had the full settings. A potential also chose some of the relaxations' steps, but every structure here ends on DFT's own forces (at most 0.06 eV/Å, or 0.08 in the other relaxed methods).", "definitions": "On the learned potentials most of this metal's clusters break bonds of this surface, so flat and heaped ones aren't compared. The energies are of the lowest structure that was met by relaxing clusters onto the surface, and include any reaction, so the binding against free atoms is only a lower bound. A positive binding is a gain.", "known_errors": "This method missed our own marks against measurements. In r²SCAN+rVV10, dimers' binding on metals had a median error of 47% (0.09 eV; always guessing the measured median gives 34%), too strong in 6 of 14, with the right sign in 10 of 11 changes over 0.1 eV. Lone atoms' binding, nearly all on metals, had a median error of 26% (0.53 eV; always guessing the measured median gives 15%), too strong in 21 of 26, with the right sign in 48 of 62 changes over 0.1 eV. Whether the flat cluster of six is the lower gave the observed wetting in 50 of 59 pairs, and wrongly said 'wets' in 9 and 'does not wet' in 0, while guessing that metals alone are wetted gets 50. No nitride, silica or passivated face was among these. A search of twice the effort from another seed, on 5 random pairs of this sort, ended over 0.1 eV lower for 3 of 10 structures and as much higher for 1 (by at most 0.6 eV, or 4% of that one's binding against free atoms).", "doubts": ["Some of these results are doubtful; see the notes after them."], "energies_eV": {"energy per atom over the bulk metal": {"r²SCAN+rVV10": 2.53, "PBEsol": 2.29, "rev-vdW-DF2": 2.33}, "binding per atom, against free atoms": {"r²SCAN+rVV10": 3.46, "PBEsol": 4.83, "rev-vdW-DF2": 4.43, "HSE06+D3(BJ)": 3.42}}, "structures_in_r²SCAN+rVV10": {"surface_cell_ang": [[11.07, 0.0], [0.0, 11.07]], "lowest": {"shape": "a line", "distances_between_neighbours_ang": [2.21], "each_atom's_nearest_in_the_slab_ang": ["H 1.70, H 1.84, H 1.94, Ge 2.57, Si 2.70, Si 2.80", "H 1.70, H 1.94, Si 2.50, Ge 2.62, Si 2.67"], "heights_over_the_clean_slab's_highest_atom_but_H_ang": [1.1, 1.09], "slab_bonds_parted": {"Ge–H": 2, "H–Si": 1}, "largest_move_of_a_slab_atom_but_H_ang": 0.24, "bader_charge_e": 1.47, "atoms'_Hirshfeld_moments_muB": [0.0, 0.0], "moment_of_the_cell_muB": 0.0, "highest_filled_and_lowest_empty_level_on_the_mesh_from_the_vacuum_eV": [-5.46, -4.38], "binding_within_the_cluster_lifted_off_and_frozen_eV": 2.33, "binding_of_that_frozen_cluster_to_the_slab_eV": 4.59, "distance_to_its_periodic_image_ang": 9.6, "atoms_from_its_middle_ang": ["Mo 0.79 -0.77 0.00", "Mo -0.79 0.77 0.00"], "nearest_slab_atoms_ang": ["H 1.75 -0.16 1.26", "H -0.28 1.78 1.27", "H -0.36 -0.49 1.42", "H -0.07 -2.51 0.06", "Si -0.42 2.99 -1.09", "Ge 3.11 -0.45 -1.03", "Ge -3.18 0.36 -1.00", "Si -1.45 1.33 -2.53", "Si 1.34 -1.45 -2.55", "Si 0.42 -3.22 -1.29"]}}, "states_in_HSE06+D3(BJ)": {"lowest": {"moment_of_the_cell_muB": 0.0, "highest_filled_and_lowest_empty_level_on_the_mesh_from_the_vacuum_eV": [-5.62, -4.19]}, "clean slab": {"band_edges_from_the_vacuum_on_a_2x2_mesh_through_Gamma_eV": [-5.22, -3.4]}}, "lone_adatom": {"in_r²SCAN+rVV10": {"each_atom's_nearest_in_the_slab_ang": ["H 1.69, Si 2.43, Ge 2.59, Si 2.74, Ge 2.79"], "heights_over_the_clean_slab's_highest_atom_but_H_ang": [-1.1], "slab_bonds_parted": {"Ge–H": 1}, "largest_move_of_a_slab_atom_but_H_ang": 0.5, "bader_charge_e": 0.63, "atoms'_Hirshfeld_moments_muB": [1.2], "moment_of_the_cell_muB": 2.0, "highest_filled_and_lowest_empty_level_on_the_mesh_from_the_vacuum_eV": [-4.66, -4.09]}}, "free_atom's_unpaired_electrons": {"r²SCAN+rVV10": 6.0, "PBEsol": 6.0, "rev-vdW-DF2": 6.0, "HSE06+D3(BJ)": 6.0}, "bulk_metal_cohesive_energy_eV": {"r²SCAN+rVV10": 5.99, "PBEsol": 7.12, "rev-vdW-DF2": 6.76}, "clean_slab_in_r²SCAN+rVV10": {"band_edges_from_the_vacuum_on_a_2x2_mesh_through_Gamma_eV": [-5.02, -3.58]}, "notes_on_the_results": {"doubts": ["The lone adatom lies 1.1 Å below the slab's highest atom but H, and so in the surface or a hollow of it.", "Where a surface reacts, a wider search often finds a lower lone adatom, and this one has had none. So no binding of a lone adatom, or against one, is given.", "On the learned potentials, bonds of the slab parted under 100% of the clusters of four that were let down on it. Such structures are many, so a lower one may well have been missed, for the lone adatom too.", "The program questioned the state or energy of the lowest cluster in HSE06+D3(BJ) (dispersion_reference_change)."]}, "run_times": ["relaxations with a learned potential, and not DFT, 3 runs (81 to 82 atoms): 3 to 11 s each on one shared H100.", "search for a cluster's structures on the learned potential PET-MAD-S v1.6.0, 2 runs (81 to 82 atoms): 586 to 731 s each on 8 vCPUs (AMD EPYC, Intel Xeon).", "search for a cluster's structures on the learned potential PET-OMat-S v1.0.0, 2 runs (81 to 82 atoms): 396 to 623 s each on 8 vCPUs (AMD EPYC).", "r²SCAN+rVV10 points of a first look at a cluster, in the DFT code, 11 runs (81 to 82 atoms): 173 to 929 s each on 8 vCPUs (AMD EPYC 9755, Intel Xeon).", "r²SCAN+rVV10 points of a first look at a cluster (first steps chosen on PET-MAD-S v1.6.0, corrected to them), in the DFT code, 5 runs (81 to 82 atoms): 184 to 530 s each on 8 vCPUs (AMD EPYC 9755, Intel Xeon).", "r²SCAN+rVV10 points of a first look at a cluster (first steps chosen on PET-OMat-S v1.0.0, corrected to them), in the DFT code, 5 runs (81 to 82 atoms): 173 to 549 s each on 8 vCPUs (AMD EPYC, AMD EPYC 9755, Intel Xeon).", "r²SCAN+rVV10 points that relax a cluster, in the DFT code, 3 runs (81 to 82 atoms): 140 to 203 s each on 8 vCPUs (AMD EPYC 9755, Intel Xeon).", "r²SCAN+rVV10 points that relax a cluster, with the search for lower states, in the DFT code, 2 runs (82 atoms): 256 to 551 s each on 16 vCPUs (AMD EPYC, Intel Xeon).", "search for a cluster's structures at the lone adatom's depth, on the learned potential PET-MAD-S v1.6.0, 3 runs (82 atoms): 74 to 110 s each on 16 vCPUs (AMD EPYC, Intel Xeon).", "search for a cluster's structures at the lone adatom's depth, on the learned potential PET-OMat-S v1.0.0, 3 runs (82 atoms): 59 to 85 s each on 16 vCPUs (AMD EPYC, Intel Xeon).", "r²SCAN+rVV10 points of a first look at a cluster (first steps chosen on PET-OMat-S v1.0.0, corrected to them), in the DFT code, 3 runs (82 atoms): 23 to 31 s each on one H100.", "r²SCAN+rVV10 points of a first look at a cluster (first steps chosen on PET-MAD-S v1.6.0, corrected to them), in the DFT code, 2 runs (82 atoms): 28 to 55 s each on one H100.", "PBEsol points that relax a cluster, with the search for lower states, in the DFT code (82 atoms): 118 s on 16 vCPUs (AMD EPYC).", "rev-vdW-DF2 points that relax a cluster, with the search for lower states, in the DFT code (82 atoms): 273 s on 16 vCPUs (Intel Xeon).", "HSE06+D3(BJ) single point of a cluster on its slab, with the search for lower states, in the DFT code, 2 runs (81 to 82 atoms): 1,995 to 3,340 s each on 32 vCPUs (AMD EPYC 9755, Intel Xeon).", "r²SCAN+rVV10 single points of a cluster lifted off its slab, with the search for lower states, in the DFT code (2 atoms): 191 s on 8 vCPUs (Intel Xeon).", "r²SCAN+rVV10 points that relax a cluster, with the search for lower states, in the DFT code (82 atoms): 45 s on one H100.", "r²SCAN+rVV10 relaxation of a clean slab (80 atoms): 257 s on 16 vCPUs (AMD EPYC 9755).", "test of whether clusters break a slab's bonds, on the learned potential PET-MAD-S v1.6.0 (84 atoms): 177 s on 4 vCPUs (Intel Xeon).", "test of whether clusters break a slab's bonds, on the learned potential PET-OMat-S v1.0.0 (84 atoms): 233 s on 4 vCPUs (AMD EPYC).", "drawing of a cluster's random starts, 5 runs (81 to 83 atoms): 3 to 5 s each on 4 vCPUs (AMD EPYC, Intel Xeon).", "r²SCAN+rVV10 points that relax a cluster (first steps chosen on PET-OMat-S v1.0.0, corrected to them), in the DFT code (81 atoms): 183 s on 8 vCPUs (AMD EPYC 9755).", "r²SCAN+rVV10 points that relax a cluster (first steps chosen on PET-MAD-S v1.6.0, corrected to them), in the DFT code (81 atoms): 219 s on 8 vCPUs (AMD EPYC 9755).", "r²SCAN+rVV10 points that relax a cluster, with the search for lower states (first steps chosen on PET-OMat-S v1.0.0, corrected to them), in the DFT code (81 atoms): 291 s on 16 vCPUs (AMD EPYC).", "PBEsol relaxation of a clean slab, 2 runs (80 atoms): 65 to 124 s each on 16 vCPUs (Intel Xeon).", "PBEsol points that relax a cluster, with the search for lower states (first steps chosen on PET-OMat-S v1.0.0, corrected to them), in the DFT code (81 atoms): 190 s on 16 vCPUs (AMD EPYC).", "rev-vdW-DF2 relaxation of a clean slab, 2 runs (80 atoms): 36 to 201 s each on 16 vCPUs (AMD EPYC, AMD EPYC 9755).", "rev-vdW-DF2 points that relax a cluster, with the search for lower states (first steps chosen on PET-OMat-S v1.0.0, corrected to them), in the DFT code (81 atoms): 519 s on 16 vCPUs (AMD EPYC).", "r²SCAN+rVV10 single point of a clean slab, with the search for lower states, in the DFT code (80 atoms): 83 s on 16 vCPUs (AMD EPYC 9R45).", "r²SCAN+rVV10 states of a free atom in the DFT code (1 atoms): 32 s on 8 vCPUs (AMD EPYC).", "r²SCAN+rVV10 relaxation of a bulk metal in the DFT code (1 atoms): 11 s on 8 vCPUs (AMD EPYC).", "r²SCAN+rVV10 single point of a clean slab, for its band edges, in the DFT code (80 atoms): 14 s on 32 vCPUs (AMD EPYC).", "PBEsol single point of a clean slab, with the search for lower states, in the DFT code (80 atoms): 54 s on 16 vCPUs (AMD EPYC).", "PBEsol states of a free atom in the DFT code (1 atoms): 13 s on 8 vCPUs (AMD EPYC).", "PBEsol relaxation of a bulk metal in the DFT code (1 atoms): 8 s on 8 vCPUs (AMD EPYC).", "rev-vdW-DF2 single point of a clean slab, with the search for lower states, in the DFT code (80 atoms): 74 s on 16 vCPUs (AMD EPYC).", "rev-vdW-DF2 states of a free atom in the DFT code (1 atoms): 24 s on 8 vCPUs (AMD EPYC).", "rev-vdW-DF2 relaxation of a bulk metal in the DFT code (1 atoms): 8 s on 8 vCPUs (AMD EPYC).", "HSE06+D3(BJ) single point of a clean slab, with the search for lower states, in the DFT code (80 atoms): 875 s on 32 vCPUs (Intel Xeon).", "HSE06+D3(BJ) states of a free atom in the DFT code (1 atoms): 25 s on 8 vCPUs (AMD EPYC).", "HSE06+D3(BJ) single point of a clean slab, for its band edges, in the DFT code (80 atoms): 74 s on 32 vCPUs (AMD EPYC 9755)."]}